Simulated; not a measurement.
{"material": "P4₂/nmc HgI₂(001) on P-3m1 BaMg₂P₂(10-11)", "family": "junctions of semiconductors and insulators", "design": {"substrate": "BaMg2P2", "film": "HgI2", "fit": 1}, "method": "One abrupt interface between two stoichiometric slabs in vacuum, at 0 K, with the film strained to the substrate. Indices are on the axes of each space group's standard setting. Each crystal was relaxed beforehand in r²SCAN+rVV10 in VASP. The learned potential PET-MAD ranked its faces and endings, and with D3 chose the arrangement, and but for magnetic metals and some other magnets set the film's thinning and inner displacements and each slab's far face, which DFT holds as they are. r²SCAN+rVV10 in our DFT code (PAW, 480 eV, dipole correction) relaxed up to 6 Å on each side of the interface, and the same atoms of each slab alone, for up to three pairs of endings. The values are those of the pair with the highest work of separation less the cost of its two cuts, which is the potential's less what the bare slabs gain in DFT. Band edges are those of the unstrained bulk crystals in HSE06, plus any spin–orbit shift from r²SCAN in VASP, lined up by the atoms' potentials in each slab's middle, and followed to the interface along any field there.", "check_against_measurements": {"summary": "The valence offsets were compared with published measurements on 103 pairs, whatever face was measured, and the conduction offsets on 40, many of them derived from measured gaps. They were 0.91 and 0.93 eV off (root mean square). Half of the valence offsets were within 0.38 eV, but 19 missed by over 1 eV, and the worst by 3.9 eV. Sorted afterwards, those with a face that is said to be made neutral by a partly filled plane, or with a warning of a field, did no better than predicting no change, and those with a gap of over 6 eV were about 1.2 eV off. The work and the dipole are unchecked. About a fifth of the library was added after this comparison: most of its magnets, ordered alloys and semimetals, every crystal of over 24 atoms, and those with Pr, Nd or a noble gas.", "properties": {"valence offset": {"bar": "missed, with a mean error in a change of 0.92 eV, against a bar of 0.35 and 1.76 for predicting no change", "least_change_taken_as_resolved": "0.95 eV"}, "conduction offset": {"bar": "missed, with a mean error in a change of 0.70 eV, against a bar of 0.35 and 1.42 for predicting no change", "least_change_taken_as_resolved": "0.95 eV"}}}, "warnings": ["Nothing tests how far the two crystals would react in time, or whether this interface could be grown. Other faces, endings or oxygen contents can give very different values."], "caution": "Some of these results are doubtful; see the notes after them.", "substrate": {"formula": "BaMg2P2", "space_group": "P-3m1", "lattice_lengths_A": [4.35, 4.35, 7.578], "face": "(10-11)", "cells_in_the_ending": 1, "outer_planes_before_relaxing": "Mg, BaP at 0.9 Å, P at 1.2 Å, Mg at 2.0 Å", "on_the_relaxed_bare_face": "each element's outermost atom lies at a depth of 0.0 Å for Mg, 0.4 Å for P and 0.5 Å for Ba", "hse06_gap_eV": 1.76, "r2scan_rvv10_gap_without_spin_orbit_coupling_eV": 1.44, "spin_orbit_coupling_included": true, "bare_ionisation_energy_eV": 4.0, "bare_electron_affinity_eV": 2.25}, "film": {"formula": "HgI2", "space_group": "P4_2/nmc", "lattice_lengths_A": [4.403, 4.403, 12.571], "face": "(001)", "cells_in_the_ending": 1, "outer_planes_before_relaxing": "I, Hg at 1.8 Å", "on_the_relaxed_bare_face": "each element's outermost atom lies at a depth of 0.0 Å for I and 1.7 Å for Hg", "note": "The lattice lengths are the unstrained crystal's, and the bare levels the strained film's.", "hse06_gap_eV": 1.77, "r2scan_rvv10_gap_without_spin_orbit_coupling_eV": 1.47, "spin_orbit_coupling_included": true, "bare_ionisation_energy_eV": 6.26, "bare_electron_affinity_eV": 4.49}, "fit": "4 cells of HgI₂(001) on 2 of BaMg₂P₂(10-11), with [100] along [1-210], in 73.6 Å² and 118 atoms; the film is strained by −1.2% and −3.9% in the plane and +3.2% along its normal", "values": {"valence_offset_eV": -0.56, "conduction_offset_eV": -0.55, "work_of_separation_J_per_m2": 0.52, "shortest_distance_across_A": 2.57, "interface_dipole_eV": 1.69, "alignment": "staggered (type II), with the lower conduction edge in HgI₂ and the higher valence edge in BaMg₂P₂"}, "standard_errors": {}, "definitions": {"valence_offset_eV": "The film's valence edge less the substrate's.", "conduction_offset_eV": "The film's conduction edge less the substrate's.", "work_of_separation_J_per_m2": "The energy to part the interface into two relaxed slabs, with the film still strained.", "shortest_distance_across_A": "The shortest distance between an atom of the substrate and one of the film.", "interface_dipole_eV": "How far joining raises the film's levels against the substrate's, from where a common vacuum level puts them."}, "search": ["the learned potential PET-MAD, with D3's dispersion, relaxed 32 placings, and has a work of separation of 0.56 J/m² for this one", "BaMg₂P₂ ends, before relaxing and in one cell of its face, in Mg, BaP at 0.9 Å, P at 1.2 Å, Mg at 2.0 Å", "HgI₂ ends, before relaxing and in one cell of its face, in I, Hg at 1.8 Å"], "other_endings": [], "bonding": "shortest distance across 2.57 Å (I–P, the film's atom first); contacts within 1.17 times their covalent radii and 0.7 Å of both atoms' shortest: I–P 1.4 per nm² at 2.57 Å, I–Mg 2.7 per nm² at 2.87–2.97 Å, I–Ba 2.7 per nm² at 3.51–3.87 Å", "structure": {"cell_A": [[4.35, 0.0, 0.0], [0.0, 16.926, 0.0], [0.0, 0.0, 60.48]], "symbols": "Mg P Ba P Mg Mg P Ba P Mg Mg P Ba P Mg Mg P Ba P Mg Mg P Ba P Mg Mg P Ba P Mg Mg P Ba P Mg Mg P Ba P Mg Mg P Ba P Mg Mg P Ba P Mg Mg P Ba P Mg Mg P Ba P Mg Mg P Ba P Mg Mg P Ba P Mg I Hg I I Hg I I Hg I I Hg I I Hg I I Hg I I Hg I I Hg I I Hg I I Hg I I Hg I I Hg I I Hg I I Hg I I Hg I I Hg I", "substrate_atoms": 70, "positions_from_the_learned_potential_A": [[0.0, 3.19, 6.53], [2.18, 4.41, 6.93], [0.0, 6.9, 7.04], [0.0, 0.82, 7.38], [2.18, 1.99, 8.2], [2.17, 4.85, 9.52], [4.35, 6.1, 10.27], [4.35, 0.07, 10.52], [2.17, 2.53, 10.73], [0.0, 3.76, 11.48], [4.35, 6.54, 12.9], [2.17, 7.78, 13.69], [2.17, 1.76, 13.88], [4.35, 4.2, 14.07], [2.17, 5.43, 14.85], [2.17, 8.22, 16.27], [2.17, 0.99, 17.06], [4.35, 3.43, 17.25], [2.17, 5.87, 17.44], [0.0, 7.11, 18.23], [2.17, 1.43, 19.65], [0.0, 2.67, 20.43], [2.17, 5.11, 20.62], [4.35, 7.55, 20.81], [0.0, 0.33, 21.6], [4.35, 3.11, 23.02], [2.17, 4.37, 23.8], [0.0, 6.85, 23.96], [0.0, 0.76, 24.19], [2.18, 1.92, 24.97], [2.22, 4.65, 26.36], [0.05, 5.91, 27.06], [0.05, 16.77, 27.77], [2.2, 2.38, 27.49], [0.02, 3.43, 28.29], [2.18, 11.65, 6.53], [0.0, 12.87, 6.93], [2.18, 15.36, 7.04], [2.18, 9.28, 7.38], [0.0, 10.45, 8.2], [0.0, 13.31, 9.52], [2.17, 14.56, 10.27], [2.17, 8.53, 10.52], [4.35, 10.99, 10.73], [2.17, 12.22, 11.48], [2.17, 15.0, 12.9], [0.0, 16.24, 13.69], [4.35, 10.22, 13.88], [2.17, 12.66, 14.07], [0.0, 13.9, 14.85], [4.35, 16.68, 16.27], [0.0, 9.45, 17.06], [2.17, 11.9, 17.25], [4.35, 14.34, 17.44], [2.17, 15.58, 18.23], [4.35, 9.89, 19.65], [2.17, 11.13, 20.43], [4.35, 13.57, 20.62], [2.17, 16.01, 20.81], [2.17, 8.79, 21.6], [2.17, 11.57, 23.02], [4.35, 12.8, 23.72], [2.18, 15.26, 24.0], [2.17, 9.21, 24.2], [0.0, 10.47, 24.93], [4.35, 13.27, 26.28], [2.17, 14.45, 27.07], [2.16, 8.63, 27.56], [0.0, 10.94, 27.42], [2.17, 12.14, 28.15], [1.29, 0.48, 53.95], [3.46, 0.46, 52.15], [3.46, 15.27, 50.29], [1.28, 0.47, 47.55], [1.28, 15.28, 45.69], [3.45, 15.28, 43.9], [1.28, 0.47, 41.06], [3.46, 0.47, 39.26], [3.45, 15.28, 37.4], [1.14, 0.37, 34.46], [3.51, 16.6, 32.73], [2.49, 15.55, 30.44], [1.29, 13.17, 53.95], [3.46, 13.16, 52.15], [3.46, 11.04, 50.29], [1.28, 13.17, 47.55], [1.28, 11.05, 45.69], [3.45, 11.05, 43.9], [1.28, 13.17, 41.06], [3.46, 13.17, 39.26], [3.45, 11.05, 37.4], [3.66, 13.25, 33.95], [1.24, 11.48, 33.12], [2.57, 10.8, 30.73], [1.29, 8.94, 53.95], [3.46, 8.93, 52.15], [3.46, 6.81, 50.29], [1.28, 8.93, 47.55], [1.28, 6.82, 45.69], [3.45, 6.81, 43.9], [1.28, 8.94, 41.06], [3.46, 8.93, 39.26], [3.45, 6.82, 37.4], [1.44, 9.0, 34.44], [3.75, 7.61, 32.56], [4.24, 6.66, 29.56], [1.29, 4.71, 53.95], [3.46, 4.7, 52.15], [3.46, 2.58, 50.29], [1.28, 4.7, 47.55], [1.28, 2.59, 45.69], [3.45, 2.58, 43.9], [1.28, 4.7, 41.06], [3.46, 4.7, 39.26], [3.45, 2.58, 37.4], [1.32, 4.66, 34.7], [3.36, 4.87, 32.83], [0.03, 2.83, 31.09]], "relaxed_positions_A": [[0.0, 3.19, 6.53], [2.18, 4.41, 6.93], [0.0, 6.9, 7.04], [0.0, 0.82, 7.38], [2.18, 1.99, 8.2], [2.17, 4.85, 9.52], [4.35, 6.1, 10.27], [4.35, 0.07, 10.52], [2.17, 2.53, 10.73], [0.0, 3.76, 11.48], [4.35, 6.54, 12.9], [2.17, 7.78, 13.69], [2.17, 1.76, 13.88], [4.35, 4.2, 14.07], [2.17, 5.43, 14.85], [2.17, 8.22, 16.27], [2.17, 0.99, 17.06], [4.35, 3.43, 17.25], [2.17, 5.87, 17.44], [0.0, 7.11, 18.23], [2.17, 1.43, 19.65], [0.0, 2.67, 20.43], [2.17, 5.11, 20.62], [4.35, 7.55, 20.81], [0.0, 0.33, 21.6], [4.35, 3.11, 23.02], [2.17, 4.38, 23.82], [-0.0, 6.85, 23.95], [0.0, 0.76, 24.2], [2.17, 1.93, 24.98], [2.2, 4.67, 26.37], [0.02, 5.97, 27.08], [0.05, 16.8, 27.74], [2.18, 2.4, 27.52], [0.0, 3.46, 28.29], [2.18, 11.65, 6.53], [0.0, 12.87, 6.93], [2.18, 15.36, 7.04], [2.18, 9.28, 7.38], [0.0, 10.45, 8.2], [0.0, 13.31, 9.52], [2.17, 14.56, 10.27], [2.17, 8.53, 10.52], [4.35, 10.99, 10.73], [2.17, 12.22, 11.48], [2.17, 15.0, 12.9], [0.0, 16.24, 13.69], [4.35, 10.22, 13.88], [2.17, 12.66, 14.07], [0.0, 13.9, 14.85], [4.35, 16.68, 16.27], [0.0, 9.45, 17.06], [2.17, 11.9, 17.25], [4.35, 14.34, 17.44], [2.17, 15.58, 18.23], [4.35, 9.89, 19.65], [2.17, 11.13, 20.43], [4.35, 13.57, 20.62], [2.17, 16.01, 20.81], [2.17, 8.79, 21.6], [2.17, 11.57, 23.02], [4.35, 12.81, 23.73], [2.18, 15.28, 24.01], [2.17, 9.21, 24.21], [-0.0, 10.48, 24.94], [4.34, 13.28, 26.29], [2.17, 14.47, 27.09], [2.15, 8.65, 27.53], [-0.0, 10.95, 27.45], [2.17, 12.17, 28.17], [1.32, 0.47, 54.0], [3.49, 0.45, 52.21], [3.49, 15.27, 50.35], [1.31, 0.46, 47.61], [1.31, 15.27, 45.75], [3.49, 15.27, 43.95], [1.31, 0.46, 41.11], [3.49, 0.46, 39.32], [3.49, 15.27, 37.46], [1.12, 0.36, 34.44], [3.48, 16.58, 32.72], [2.53, 15.51, 30.42], [1.32, 13.16, 54.0], [3.49, 13.15, 52.21], [3.49, 11.03, 50.35], [1.31, 13.16, 47.61], [1.31, 11.04, 45.75], [3.49, 11.04, 43.95], [1.31, 13.16, 41.11], [3.49, 13.16, 39.32], [3.49, 11.04, 37.46], [3.7, 13.22, 33.98], [1.31, 11.53, 33.07], [2.64, 10.77, 30.74], [1.32, 8.93, 54.0], [3.49, 8.92, 52.21], [3.49, 6.8, 50.35], [1.31, 8.93, 47.61], [1.31, 6.81, 45.75], [3.49, 6.8, 43.95], [1.31, 8.93, 41.11], [3.49, 8.92, 39.32], [3.49, 6.81, 37.46], [1.35, 9.03, 34.46], [3.53, 7.6, 32.73], [4.24, 6.62, 29.56], [1.32, 4.7, 54.0], [3.49, 4.69, 52.21], [3.49, 2.57, 50.35], [1.31, 4.69, 47.61], [1.31, 2.58, 45.75], [3.49, 2.57, 43.95], [1.31, 4.69, 41.11], [3.49, 4.69, 39.32], [3.49, 2.58, 37.46], [1.45, 4.63, 34.69], [3.56, 4.86, 32.84], [0.0, 2.81, 31.09]], "largest_force_eV_per_A": 0.036}, "notes_on_the_results": {"warnings": ["The joined cell has rearranged, moving an atom of Hg in HgI₂ by 3.2 Å, and another search could end elsewhere.", "The crystals have begun to react or mix, and the values include that. These atoms have lost at least half of their shortest bonds to their own crystal, and are bonded to the other: 1 I of HgI₂ (from Hg to Ba), 1 I of HgI₂ (from Hg to Mg) and 1 I of HgI₂ (from Hg to P).", "Alone, the slab of HgI₂ has rearranged, moving an atom of Hg by 1.9 Å. Its bare levels are that slab's, and the work is measured against it."]}, "run_times": ["structure search with the learned potential PET-MAD and D3 (118 atoms): 186 s on 16 vCPUs (Intel Xeon).", "r²SCAN+rVV10 potentials and edges of a bulk crystal in our DFT code, 2 runs (5 to 6 atoms): 4 to 5 s each on 16 vCPUs (AMD EPYC).", "HSE06 band edges of a bulk crystal in our DFT code, 2 runs (5 to 6 atoms): 8 to 13 s each on 16 vCPUs (AMD EPYC).", "r²SCAN+rVV10 relaxation of a slab in our DFT code, 3 runs (48 to 118 atoms): 52 to 870 s each on 16 vCPUs (Intel Xeon).", "r²SCAN+rVV10 single point of a slab in our DFT code, 3 runs (48 to 118 atoms): 98 to 583 s each on 16 vCPUs (Intel Xeon)."]}